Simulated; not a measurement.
{"property": "binding of a point defect to a dislocation", "host": "Pt", "host_structure": "fcc", "dislocation": "1/2⟨110⟩ edge dislocation", "burgers_vector": "1/2⟨110⟩, 2.77 Å long", "line": "⟨112⟩", "glide_plane": "{111}", "defect": "Zr in place of Pt", "series": ["Substitutes for Pt, and its vacancy, at the 1/2⟨110⟩ edge dislocation in Pt, by defect", "Zr in place of Pt at the dislocations of Pt, by dislocation", "Substitutional Zr at the 1/2⟨110⟩ edge dislocation in fcc elements, by host"], "definition": "The defect's energy in the perfect crystal less that at its best place found at the core, each over the same cell without it, so that a positive value means attraction. The defect is defined by the atoms added and removed, and may take any shape.", "cell": "A periodic cell of 744 atoms, 9.6 Å long along the line, has two straight dislocations of opposite sign. Each lies 25 Å from the nearest other, and the cell was strained to cancel its mean normal stresses across the line, which leaves shear stresses of up to 0.5 GPa. Like dislocations repeat every 43 Å on a glide plane, which makes a split or spread core narrower than a lone one. One dislocation takes the defect.", "method": "Plane-wave PAW DFT in our DFT code, at 0 K, with no vibrations or spin–orbit coupling. Every run has a cutoff of 330 eV (the middle of its fade, and below the program's default for many elements), with our DFT code's larger frozen core for Pt, and Gaussian smearing of 0.25 eV. PBEsol relaxed the structures, at its own lattice. The values in r²SCAN and RPBE are single points on those, scaled to each one's own volume. Each supercell's energy follows our DFT code's search for lower electronic states, magnetic ones included. The reference is a perfect supercell of 288 atoms with the same length along the line. Forces are under 0.02 eV/Å, with the atoms over 11 Å across the line from the defect held, on a 1×1×2 k-mesh that is shifted by a quarter step. Half-shifted meshes of 2×2×7 and 3×3×7 in the two cells, run from the same moments with no new search, change PBEsol's binding by +0.01 eV, which is added to each method's value. They also decide between places within 0.08 eV.", "search": "At the core the learned potential PET-MAD made 47 relaxations, from unlike sites and from random leaps. DFT relaxed 6 structures: the lowest of those and some sites picked for their strain or bonding. The perfect crystal was searched likewise, with 1 in DFT.", "known_errors": "This kind of calculation narrowly missed its check against measurements. r²SCAN gave 9 of 13 bindings within a factor of 1.5 (median error 18%), while H in Al, N in Fe, O in Ta and Ag in Al were 36 to 70% too weak. Differences between like cases had 13 of 16 signs right, but a median error of 53%, where 50% was allowed. That covers only the hosts Al, Fe, Ni, Cu, Ag, Ta and W. In a test with embedded-atom potentials, this cell bound a vacancy 16% more strongly in Al and 26% more strongly in Cu than a cell over twice as wide. In 5 DFT repeats, a line at least half as long again changed the binding by 0.015 eV (3%) on average. In 11 random cases, a search twice as wide and from another seed changed none by over 0.03 eV (3%). On nine bindings in Al, Cu, Mo and W, eight of them in smaller cells, r²SCAN in VASP differed by 0.012 eV (2%) on average, and by at most 0.035 eV (9%). On 27 in Al, Nb and Ta it differed by 0.029 eV (4%) on average, and most for Fe, whose moments differed too: by 0.12 eV (14%) in Ta, and by 0.23 eV in Nb, where our DFT code found no binding. In 58 tests of r²SCAN, PBEsol and RPBE on small cells, these settings gave forces within 0.5% of those at 600 eV with the default cores.", "binding_energy_eV": {"PBEsol": 0.46, "r²SCAN": 0.5, "RPBE": 0.42}, "agreement": "All find attraction. They span 0.08 eV, or 17% of their mean size.", "by_place": {"about": "PBEsol's binding at each unlike place that it relaxed, on the relaxations' mesh, plus the finer meshes' change of the best place's binding. So the other rows can be 0.1 eV off.", "columns": ["x from the core's middle (Å)", "y", "the clean site's volume (% over the crystal's)", "nearest atoms", "binding (eV)"], "rows": [[-0.5, 3.2, 4.5, "12 Pt at 2.76–3.00 Å", 0.46], [-0.5, 1.3, 8.3, "12 Pt at 2.68–3.06 Å", 0.38], [-0.5, 5.6, 3.2, "12 Pt at 2.75–2.90 Å", 0.21], [7.8, -12.2, -0.1, "12 Pt at 2.76–2.78 Å", -0.02, "between the dislocations"], [-3.1, -0.8, -1.6, "12 Pt at 2.64–3.14 Å", -0.54], [3.5, -0.9, -1.5, "12 Pt at 2.64–3.23 Å", -0.59]]}, "structures_in_PBEsol": {"about": "Of the main states. Atoms are given in Å from the guest, with z along the line, and at the core y normal to {111}. The crystal's nearest neighbours are 2.77 Å apart. A Löwdin charge depends on its basis, and suits only a comparison of the two places.", "clean_core": {"atoms_unlike_the_crystal's_by_common_neighbour_analysis_in_4.80_ang_of_line": {"hcp": 6, "other": 8}}, "at_the_core": {"ang_from_the_core's_middle": 3.3, "side": "away from the extra half-plane (stretched)", "clean_site's_Voronoi_volume_percent_over_the_crystal's": 4.5, "nearest_atoms": "12 Pt at 2.76–3.00 Å", "ang_off_its_site": 0.23, "host_atoms_that_moved_over_0.3_bonds": 0, "Lowdin_charge_e": 0.21, "moment_added_to_the_cell_muB": 0.0, "atoms": ["Zr 0.00 0.00 0.00", "Pt 1.79 -1.98 -0.71", "Pt -1.80 -1.96 -0.74", "Pt 0.01 -1.95 2.00", "Pt 0.01 2.32 -1.64", "Pt 1.57 0.18 -2.37", "Pt -1.56 0.20 -2.38", "Pt 1.43 2.36 0.75", "Pt -1.40 2.38 0.75", "Pt -1.50 0.21 2.43", "Pt 1.51 0.21 2.45", "Pt -2.98 0.30 0.01", "Pt 2.99 0.26 0.03", "Pt -0.01 -1.94 -2.93", "Pt 0.01 2.37 3.18", "Pt -3.18 -1.87 1.66", "Pt 3.14 -1.90 1.71"]}, "in_the_perfect_crystal": {"nearest_atoms": "12 Pt at 2.77 Å", "ang_off_its_site": 0.0, "host_atoms_that_moved_over_0.3_bonds": 0, "Lowdin_charge_e": 0.09, "moment_added_to_the_cell_muB": 0.0, "atoms": ["Zr 0.00 0.00 0.00", "Pt 1.39 0.00 -2.40", "Pt -1.39 0.00 2.40", "Pt -2.77 0.00 0.00", "Pt 2.77 0.00 0.00", "Pt 1.38 -2.26 -0.80", "Pt -1.38 2.26 0.80", "Pt 0.00 -2.26 1.60", "Pt -1.39 0.00 -2.40", "Pt 1.39 0.00 2.40", "Pt 0.00 2.26 -1.60", "Pt -1.39 -2.26 -0.80", "Pt 1.39 2.26 0.80", "Pt -2.77 -2.26 1.60", "Pt 2.77 2.26 -1.60", "Pt 2.78 -2.26 1.60", "Pt -2.78 2.26 -1.60", "Pt 0.00 -2.26 -3.20", "Pt 0.00 2.26 3.20"]}}, "run_times": ["PBEsol relaxation of the host alone in the dipole's cell, with a search for lower electronic states, in our DFT code (744 atoms): 290 s on one H100.", "a search of a defect's sites and shapes, with the learned potential PET-MAD, 2 runs (288 to 744 atoms): 170 to 313 s each on 16 vCPUs (AMD EPYC 9755).", "PBEsol relaxation of the defect in the dipole's cell, with a search for lower electronic states, in our DFT code, 6 runs (744 atoms): 238 to 263 s each on one H100.", "PBEsol single point of the host alone in the dipole's cell, on a finer mesh, in our DFT code (744 atoms): 273 s on one H100.", "PBEsol single point of the defect in the dipole's cell, on a finer mesh, in our DFT code (744 atoms): 289 s on one H100.", "r²SCAN single point of the defect in the dipole's cell, with a search for lower electronic states, in our DFT code (744 atoms): 426 s on one H100.", "r²SCAN single point of the host alone in the dipole's cell, with a search for lower electronic states, in our DFT code (744 atoms): 395 s on one H100.", "RPBE single point of the defect in the dipole's cell, with a search for lower electronic states, in our DFT code (744 atoms): 231 s on one H100.", "RPBE single point of the host alone in the dipole's cell, with a search for lower electronic states, in our DFT code (744 atoms): 213 s on one H100.", "PBEsol relaxation of the host alone in the perfect supercell, with a search for lower electronic states, in our DFT code (288 atoms): 32 s on one H100.", "PBEsol relaxation of the defect in the perfect supercell, with a search for lower electronic states, in our DFT code (288 atoms): 35 s on one H100.", "PBEsol single point of the host alone in the perfect supercell, on a finer mesh, in our DFT code (288 atoms): 36 s on one H100.", "PBEsol single point of the defect in the perfect supercell, on a finer mesh, in our DFT code (288 atoms): 36 s on one H100.", "r²SCAN single point of the defect in the perfect supercell, with a search for lower electronic states, in our DFT code (288 atoms): 54 s on one H100.", "r²SCAN single point of the host alone in the perfect supercell, with a search for lower electronic states, in our DFT code (288 atoms): 52 s on one H100.", "RPBE single point of the defect in the perfect supercell, with a search for lower electronic states, in our DFT code (288 atoms): 30 s on one H100.", "RPBE single point of the host alone in the perfect supercell, with a search for lower electronic states, in our DFT code (288 atoms): 32 s on one H100."]}